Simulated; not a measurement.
{"formula": "RaFeIO6", "space_group": "P312", "property": "magnetic ground state among collinear orders", "method": {"name": "r²SCAN", "program": "dft", "known_error": "On insulators without a U in our tests, it told rightly whether a magnet has a net moment or is an antiferromagnet in 124 of 135, missed measured ordered moments by 0.4 μB on average, and gave an order to 9 of 22 that really have none."}, "notes": ["The moments are spins alone, and a site's is that within a sphere whose radius is about 0.4 of its atom's shortest bond.", "The values with spin–orbit coupling rest on a further run, with no atom moved and the spins started along c. All the others leave it out.", "Nearly all the compounds of Ra from which the hull is built are copies of like elements' compounds, so a missing competing phase is likelier than usual."], "caution": "Some of these results are doubtful; see the notes after them.", "structure": {"cell": {"a": 5.255, "c": 5.933}, "sites": [["Ra", "1a", 0, 0, 0], ["Fe", "1d", "1/3", "2/3", 0.5], ["I", "1f", "2/3", "1/3", 0.5], ["O", "6l", 0.3973, 0.0198, 0.6834]], "relaxed_in": "r²SCAN", "starting_structure": "a guess, made by putting other elements into another crystal's structure, with its cell estimated from like compounds, by learned potentials and a fit to DFT's volumes"}, "values": {"magnetic_order": "antiferromagnetic", "kind_of_order_is_decided_in_this_method": true, "net_moment_μB_per_formula_unit": 0.0, "site_moments_μB": {"Fe": [3.92, -3.92], "O": [0.1, -0.1]}, "with_spin_orbit": {"sizes_of_spin_moments_μB": {"Fe": 3.92}}, "without_it_on_the_same_k_points": {"sizes_of_spin_moments_μB": {"Fe": 3.92}}, "list_of_orders": [{"order": "the ground state's order (spins opposed in 2/3 of the Fe–Fe pairs at 5.25 Å and all at 5.93 Å)", "energy_meV_per_magnetic_atom": -10.3}, {"order": "spins opposed in 2/3 of the Fe–Fe pairs at 5.25 Å and none at 5.93 Å", "energy_meV_per_magnetic_atom": -10.1}, {"order": "spins opposed in none of the Fe–Fe pairs at 5.25 Å and all at 5.93 Å", "energy_meV_per_magnetic_atom": -0.3}, {"order": "parallel spins", "energy_meV_per_magnetic_atom": 0}]}, "ground_state": {"method": "r²SCAN", "program": "dft", "energy_above_hull_meV_per_atom": 0}, "notes_on_the_results": {"notes": ["By their coarse meshes of k-points, the list's energies can be several meV off.", "Spins are opposed in 2/3 of the Fe–Fe pairs at 5.25 Å and in all at 5.93 Å. The spins form alternating (101) layers, 3.6 Å apart.", "This is the lowest state found from five collinear starts. The list's distances and energies, per Fe, are from rougher runs with fewer k-points, on the structure relaxed from parallel spins. With the full k-points, and relaxed only where that promised a gain, this state lies 10.3 meV per Fe below parallel spins. Relaxing this order promised next to no gain, so its structure is the one to which the parallel start relaxed. The list leaves out the state without moments, which lies at +1782.", "By our own fit to the orders' energies, the Fe–Fe pairs at 5.25 Å favour opposed spins, yet this order has 1/3 of them parallel. So a non-collinear order, which this search leaves out, is likely to be lower.", "Without a U, the gap in r²SCAN of a compound with moments on an open d shell can be several times too narrow."]}}